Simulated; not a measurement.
{"formula": "TlAtBr2", "space_group": "R-3m", "property": "Bader charges", "method": {"name": "r²SCAN+rVV10, with Bader's analysis of the density", "program": "our DFT code", "known_error": "In our tests on over 100 crystals, our DFT code's and VASP's mean charges of an element differed by 0.01 e in the median, and by about 0.3 e at most, in perchlorates, where our DFT code's match a calculation with all the electrons."}, "notes": ["A Bader charge is not an oxidation state: in a salt it's usually smaller, and in an alloy it also counts how the atoms share the space.", "Our own script averages the atoms' charges, and gives any maximum of the density on a bond between two like atoms of a non-metal or metalloid to those atoms.", "The values leave out spin–orbit coupling.", "The remaining notes are on the crystal's structure and ground state.", "Nearly all the compounds of At from which the hull is built are copies of like elements' compounds, so a missing competing phase is likelier than usual.", "Spin–orbit coupling, left out unless a result names it, is strong in At. In our r²SCAN tests it raised four astatides' formation energies by 0.2 eV per At atom, lowered KAtF₄'s by as much, and narrowed the astatides' gaps by up to 0.9 eV.", "Without spin–orbit coupling, the gap in r²SCAN+rVV10 of a halide of Tl or Pb is typically about 10% too narrow.", "With spin–orbit coupling a gap in r²SCAN+rVV10 is usually too narrow, so it needn't be nearer the real one than the gap without."], "caution": "The crystal's structure or ground state is in some doubt; see the notes after the results.", "structure": {"cell": {"a": 4.795, "c": 27.172}, "sites": [["Tl", "3a", 0, 0, 0], ["At", "3b", 0, 0, 0.5], ["Br", "6c", 0, 0, 0.3974]], "relaxed_in": "r²SCAN+rVV10", "starting_structure": "a guess, made by putting other elements into another crystal's structure, with its cell estimated from like compounds, by learned potentials and a fit to DFT's volumes"}, "values": {"mean_charges_e": {"Tl": 0.7, "At": 0.32, "Br": -0.51}, "mean_basin_volumes_Å3": {"Tl": 33.1, "At": 55.1, "Br": 40.4}}, "ground_state": {"method": "r²SCAN+rVV10", "program": "our DFT code", "energy_above_hull_meV_per_atom": 86, "magnetic_order": "none"}, "notes_on_the_results": {"notes": ["The basins leave out 6% of the cell, where the density is under 0.001 electrons per bohr³.", "The remaining notes are on the crystal's structure and ground state.", "The crystal's relaxation moved far from the starting structure."]}, "run_times": {"this_property": ["Our DFT code, r²SCAN+rVV10 single point with Bader charges (4 atoms, 256 k-points): 11 s on 4 vCPUs (Intel Xeon)."]}}